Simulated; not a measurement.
{"series": "Local modes of C_Si–F_i in silicon, by charge", "what_changes": "the charge", "about": "These values are gathered from the members' own records, and the series may have further members that aren't given here. A pair of members is compared in the methods that have both. The methods disagree on it if two put it in opposite orders, each by more than any stated margin, and it's otherwise too close to tell if one is within that margin. Signs are counted likewise. A percentage is null where the mean size is within the margin. Agreement between methods doesn't show that they're right.", "quantities": [{"quantity": "the harmonic wavenumber of the highest local vibrational mode of the defect's light atoms and their neighbours, in cm⁻¹", "methods_and_checks": ["Plane-wave PAW DFT in VASP, by finite displacements, in cells of 64 to 224 sites. Each method relaxes the defect itself, on one fixed lattice. A mode counts as local only outside the host's phonon bands, so a defect with none may still vibrate faster than one whose mode lies in a gap between them. Another method's value is for the mode that is highest in r²SCAN, though it may not be that method's own highest. It's r²SCAN's value times their ratio, which may be from a smaller cell or fewer k-points. A small v is a vacancy. For modes of heavier atoms, r²SCAN passed a check against 45 measured lines in semiconductors, with none in an oxide. It found no mode for one. Its harmonic values of the rest were 2.0% off on average and 9% at worst, and its changes between defects in one host were 8% off, with the right sign in 269 of the 270 that were over 3%. HSE06 was about 2% off, and PBEsol and RPBE 3 to 4% too low."], "members": [{"member": "-1", "note": "In r²SCAN it lies 28% above the host's phonon bands. The light atom with the largest share is C (85%), which is nearest to Si at 1.97 Å and Si at 1.97 Å.", "r²SCAN": 665.0, "HSE06": 677.0, "PBEsol": 655.0, "RPBE": 652.0}, {"member": "+1", "note": "In r²SCAN it lies 30% above the host's phonon bands. The light atom with the largest share is C (80%), which is nearest to Si at 1.93 Å and Si at 2.00 Å.", "r²SCAN": 675.0, "HSE06": 685.0, "PBEsol": 658.0, "RPBE": 661.0}], "agreement": {"margin": 10.0, "all methods": {"on_each_member's_sign": {"agree": 2, "disagree": 0}, "on_each_pair's_order": {"agree": 0, "disagree": 0, "too_close_to_tell": 1}}, "HSE06 against r²SCAN": {"on_each_member's_sign": {"agree": 2, "disagree": 0}, "on_each_pair's_order": {"agree": 0, "disagree": 0, "too_close_to_tell": 1}, "mean_difference": 11.0, "mean_absolute_difference_as_percent_of_the_mean_size": 1.6, "mean_absolute_difference_in_changes_between_members_as_percent_of_their_mean_size": null}, "PBEsol against r²SCAN": {"on_each_member's_sign": {"agree": 2, "disagree": 0}, "on_each_pair's_order": {"agree": 0, "disagree": 0, "too_close_to_tell": 1}, "mean_difference": -13.5, "mean_absolute_difference_as_percent_of_the_mean_size": 2.0, "mean_absolute_difference_in_changes_between_members_as_percent_of_their_mean_size": null}, "RPBE against r²SCAN": {"on_each_member's_sign": {"agree": 2, "disagree": 0}, "on_each_pair's_order": {"agree": 0, "disagree": 0, "too_close_to_tell": 1}, "mean_difference": -13.5, "mean_absolute_difference_as_percent_of_the_mean_size": 2.0, "mean_absolute_difference_in_changes_between_members_as_percent_of_their_mean_size": null}}}]}